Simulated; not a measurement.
{"formula": "SrY2RhO6", "space_group": "P2_1/c", "property": "surface energy and band edges", "of": {"face": "(0 0 1)", "terminations": ["half a plane of O, with YO at 0.83 Å beneath it as cut", "half a plane of O, with O at 0.78 Å and SrRh at 0.98 Å beneath it as cut"]}, "method": {"name": "r²SCAN on a slab", "program": "dft"}, "notes": ["The cut leaves half of one plane on each side, and a face that ends in a whole plane can have very different values.", "The slab's two sides differ, so its energy and stress are their means, and any pair of numbers is in the order of the terminations.", "The slab is bare and stoichiometric. A learned potential (PET-OMat) chose its cut and starting positions, from which r²SCAN relaxed it, with its middle held.", "The remaining notes are on the crystal's structure and ground state.", "r²SCAN can choose the wrong magnetic order, or give one to a crystal that really has none."], "caution": "Some of these results are doubtful; see the notes after them.", "structure": {"cell": {"a": 5.482, "b": 5.976, "c": 9.948, "beta": 123.19}, "sites": [["Y", "4e", 0.2126, 0.0372, 0.7198], ["Sr", "2a", 0, 0, 0], ["Rh", "2d", 0.5, 0, 0.5], ["O", "4e", 0.1644, 0.1539, 0.4762], ["O", "4e", 0.2247, 0.7378, 0.3828], ["O", "4e", 0.4273, 0.124, 0.2866]], "relaxed_in": "r²SCAN", "starting_structure": "a guess, made by putting other elements into a known structure and scaling its cell", "slab": {"atoms": 120, "thickness_A": 25.0, "surface_cell": {"a": 5.98, "b": 10.96, "gamma": 90.0}}}, "values": {"mean_surface_energy_J_per_m2": null, "ionisation_energy_eV": null, "electron_affinity_eV": null}, "ground_state": {"method": "r²SCAN", "program": "dft", "energy_above_hull_meV_per_atom": 139, "magnetic_order": "antiferromagnetic"}, "notes_on_the_results": {"notes": ["More than 3.5 Å below the face, neighbouring atoms move 1.0 Å against each other as the slab relaxes, so it may no longer be a piece of this crystal. So its figures are unreliable, and none is given as a value.", "The cut breaks 9.2 Y–O (2.23 to 2.43 Å), 4.6 Rh–O (2.04 to 2.07 Å) and 4.6 Sr–O (2.54 to 2.62 Å) bonds per nm², for the two new faces together.", "The remaining notes are on the crystal's structure and ground state.", "The crystal's relaxation moved far from the starting structure.", "Without a U, the gap in r²SCAN of a compound with moments on an open d shell can be several times too narrow.", "The ground state leaves out spin–orbit coupling, which is strong on Rh, and can change or remove the moments, and with them the order and any gap."], "on_the_method": {"known_error": "None applies, since it gives no value."}}, "run_times": {"this_property": ["The learned potential PET-OMat, first guess at the structure, which DFT may not use (40 atoms): 10 s on 4 vCPUs (Intel Xeon).", "The learned potential PET-OMat, screening and relaxations of candidate slabs, 4 runs: from 96 s (at most 96 atoms, 1 face) to 9.6 min (at most 200 atoms, 9 faces) on 16 vCPUs (AMD EPYC), summing to 17 min.", "r²SCAN relaxation in a fixed cell, 8 runs (spin-polarised, cell with vacuum): from 3.7 min (120 atoms, 9 k-points, 8 steps) to 38 min (80 atoms, 12 k-points, 23 steps) on 16 vCPUs, summing to 2.2 h.", "r²SCAN relaxation in a fixed cell (120 atoms, 28 k-points, spin-polarised, cell with vacuum, 7 steps): 25 min on 32 vCPUs (Intel Xeon).", "r²SCAN single point, 16 runs (spin-polarised): from 32 s (40 atoms, 81 k-points) to 18 min (120 atoms, 15 k-points, cell with vacuum) on 16 vCPUs, summing to 92 min.", "r²SCAN single point, 3 runs (120 atoms, 50 k-points, spin-polarised, cell with vacuum): 17 to 27 min each on 32 vCPUs (Intel Xeon), summing to 64 min.", "r²SCAN single point with band energies, 5 runs (spin-polarised): from 12 s (40 atoms, 18 k-points, bands at 1 k-point) to 25 min (120 atoms, 15 k-points, bands at 22 k-points, cell with vacuum) on 16 vCPUs, summing to 40 min.", "r²SCAN single point with band energies (120 atoms, 50 k-points, bands at 22 k-points, spin-polarised, cell with vacuum): 25 min on 32 vCPUs (Intel Xeon).", "HSE06 single point with band energies (40 atoms, 18 k-points, bands at 2 k-points, spin-polarised): 1.8 min on 32 vCPUs (Intel Xeon).", "HSE06 single point, 2 runs (spin-polarised, cell with vacuum): 13 min (80 atoms, 8 k-points) and 29 min (120 atoms, 4 k-points) on 32 vCPUs (Intel Xeon).", "HSE06 single point (80 atoms, 4 k-points, spin-polarised, cell with vacuum): 12 min on 16 vCPUs (Intel Xeon).", "Together these used 163 vCPU-hours.", "These runs were for 4 cuts of its faces together."]}}